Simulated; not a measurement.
{"formula": "ZnPO3F", "space_group": "P-1", "property": "elastic stiffness", "method": {"name": "r²SCAN, from the stresses under strains of about 1% with the atoms relaxed, at 0 K", "program": "dft", "known_error": "In our tests of r²SCAN on semiconductors and insulators without moments, the bulk modulus was typically 6% from the measured one (167 crystals), and the shear modulus 4%, mostly too high (57)."}, "notes": ["The constants are the independent ones, in Voigt's notation, with x along a and y in the plane of a and b.", "The first three moduli are a polycrystal's, as Hill's means of Reuss's and Voigt's bounds, and they give the sound speeds and the Debye temperature. The hydrostatic bulk modulus is a single crystal's, in the limit of zero pressure. The minimum conductivity is Cahill's estimate of what vibrations alone would carry in the same solid fully disordered, at high temperature, and isn't the crystal's.", "An elastically stable crystal can still have unstable vibrations.", "The remaining notes are on the crystal's structure and ground state.", "The gap in r²SCAN is typically 20 to 30% too narrow, by our tests."], "caution": "Some of these results are doubtful; see the notes after them.", "structure": {"cell": {"a": 6.357, "b": 9.397, "c": 9.881, "alpha": 64.63, "beta": 73.1, "gamma": 71.95}, "sites": [["Zn", "2i", 0.0013, 0.0922, 0.3241], ["Zn", "2i", 0.2598, 0.3645, 0.2083], ["Zn", "2i", 0.4211, 0.3631, 0.4836], ["P", "2i", 0.0747, 0.7028, 0.4701], ["P", "2i", 0.2634, 0.5508, 0.852], ["P", "2i", 0.433, 0.9898, 0.7459], ["O", "2i", 0.0573, 0.6648, 0.7855], ["O", "2i", 0.072, 0.8635, 0.4734], ["O", "2i", 0.1294, 0.3657, 0.429], ["O", "2i", 0.2584, 0.5339, 0.0101], ["O", "2i", 0.2652, 0.9259, 0.72], ["O", "2i", 0.2946, 0.5821, 0.5018], ["O", "2i", 0.331, 0.1252, 0.2564], ["O", "2i", 0.4483, 0.1611, 0.6497], ["O", "2i", 0.4813, 0.5927, 0.7421], ["F", "2i", 0.0618, 0.7372, 0.3044], ["F", "2i", 0.2595, 0.3841, 0.8562], ["F", "2i", 0.3592, 0.9806, 0.9135]], "relaxed_in": "r²SCAN", "starting_structure": "a guess, made by putting other elements into another crystal's structure, and relaxing or resizing it with learned potentials"}, "values": {"bulk_modulus_GPa": 28.0, "shear_modulus_GPa": 15.2, "young_modulus_GPa": 38.6, "poisson_ratio": 0.27, "elastically_stable": true, "elastic_constants_GPa": {"C11": 127, "C12": 32.8, "C13": 28.1, "C22": 72.6, "C23": 15.6, "C33": 25.0, "C44": 5.3, "C55": 25.6, "C66": 28.9, "C14": -7.1, "C15": -1.2, "C16": -7.0, "C24": -6.1, "C25": 6.0, "C26": -7.0, "C34": -7.0, "C35": 7.2, "C36": -2.4, "C45": -3.0, "C46": 2.6, "C56": -4.5}, "density_g_per_cm3": 3.27, "hydrostatic_bulk_modulus_GPa": 14.0, "bulk_modulus_bounds_GPa": [14.0, 42.0], "shear_modulus_bounds_GPa": [8.6, 21.8], "universal_anisotropy_index": 9.7, "bulk_over_shear_modulus": 1.84, "young_moduli_along_x_y_z_GPa": [86.8, 58.7, 11.7], "linear_compressibilities_along_x_y_z_per_TPa": [-4.8, 9.59, 67.2], "longitudinal_sound_speed_km_per_s": 3.84, "transverse_sound_speed_km_per_s": 2.16, "mean_sound_speed_km_per_s": 2.4, "debye_temperature_K": 298, "minimum_lattice_thermal_conductivity_W_per_m_K": 0.79}, "ground_state": {"method": "r²SCAN", "program": "dft", "energy_above_hull_meV_per_atom": 0, "magnetic_order": "none"}, "notes_on_the_results": {"notes": ["The crystal is so anisotropic that its polycrystal's moduli are only a rough guide."]}, "run_times": {"this_property": ["r²SCAN relaxation in a fixed cell for the elastic constants, 13 runs (36 atoms, 45 k-points): from 48 s to 2.6 min (both of those: 6 steps) on 16 vCPUs, summing to 18 min."]}}